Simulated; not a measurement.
{"subject": "a clean grain boundary", "material": "TiB2 (AlB2 type)", "boundary": "(10-12)[1-210] symmetric tilt boundary", "method": "Plane-wave PAW DFT in our DFT code, at 0 K, without vibrations or spin–orbit coupling. The cell is a periodic bicrystal of 54 atoms, with two equivalent boundaries about 13 Å apart. r²SCAN relaxed its atoms (to 0.01 eV/Å, from a shaken start in place of the program's test for saddles) and its third vector, with the other two held at r²SCAN's bulk lattice. The boundary's energy is the bicrystal's excess over the perfect crystal, on the same k-points in the plane. The work of separation is the energy to part one boundary into two faces in the same repeat, so it has no plastic work and no larger reconstruction. The faces are as the cut leaves them, and may keep part of the boundary. r²SCAN relaxed the faces on a coarser mesh, and their energy is on the bicrystal's. The values in PBEsol and RPBE are single points on r²SCAN's structures, scaled evenly to each method's own bulk volume. The bicrystal's mesh has 168 k-points, a Gaussian smearing of 0.15 eV is extrapolated to none, and the smooth cutoff's middle is 450 eV in r²SCAN, 450 eV in PBEsol and 450 eV in RPBE. The search for lower electronic states was on for these energies.", "search": "Potentials only proposed the structures. 3,235 trials, many with annealing, varied the grains' slide and the boundary's number of atoms, in repeats of up to 2 coincidence cells, at the crystal's own composition. Most ran on the learned potential NEP89, and the learned potential PET-MAD ranked the best. The first two searches, which were independent, ended on the same energy. r²SCAN relaxed 4 candidates, and this is the lowest that ended soundly, or the simplest within 0.003 J/m² plus 0.7% of it. The cut is the weakest that the potential found among 42 flat and wavy ones.", "lab_check": "Our energies of conducting compounds' boundaries have no lab check, as we found no usable measurement.", "our_tests": "These are of samples from all our crystals. Of 62 boundaries searched again, about three times as long and from other seeds, 4 fell by 3 to 5% in energy and no other by over 1%. In 30, grains 1.7 times as thick changed the energy by 1.3% on average (at most 6.5%), and the excess volume by 0.03 Å (10% of its mean). Relaxing 13 again, with no symmetry and the program's own tolerances and test for saddles, left 12 within 0.5%, while one grain of the other transformed. On six, VASP's r²SCAN was within 3% of our DFT code's in the work of separation, and in the energy within 4%, or 0.003 J/m² for a twin of 0.02.", "doubts": ["Its work of separation is an upper bound, as a larger repeat or a further search may find a weaker cut."], "geometry": {"relation": "The upper grain is the lower one turned by 180° about the boundary's normal.", "disorientation_deg": 63, "lower_grain's_directions": {"x": "[1-210]", "y": "[10-1-1]"}, "r²SCAN_lattice_constants_A": [3.025, 3.025, 3.222], "in_series": ["symmetric tilt about [1-210], at 63° (the tilt angle, which is 0° on (0001))", "twins by 180° about the boundary's normal"]}, "boundary_energy_J_m2": {"r²SCAN": 3.46, "PBEsol": 3.403, "RPBE": 3.203}, "work_of_separation_J_m2": {"r²SCAN": 4.14, "PBEsol": 4.75, "RPBE": 3.63}, "agreement": "The methods agree on the sign of the boundary's energy, and span 7% of r²SCAN's value. The methods agree on the sign of the work of separation, and span 27% of r²SCAN's value.", "r²SCAN_plain_faces": {"about": "r²SCAN relaxed the perfect crystal's slab, 14 Å thick or more and in its smallest repeat, at the flat cut on this plane that the potential found weakest. Where the grains' planes differ, it's the mean of their two slabs. The work to those faces is the work of that cleaving less the boundary's energy.", "work_of_cleaving_the_perfect_crystal_J_m2": 7.61, "work_of_separation_to_those_faces_J_m2": 4.15}, "r²SCAN_form": {"about": "A bond joins unlike atoms within 2.97 Å, so any between like atoms go uncounted. An atom is disturbed if its nearest shells, of twelve or more atoms, lie, as a root mean square, over a tenth of the shortest bond from their places in either grain. A hole's radius is the distance from its middle to the nearest nucleus. Counts are for one boundary.", "excess_volume_A3_per_A2": 0.17, "repeat_in_coincidence_cells": 1, "repeat's_area_A2": 18.6, "the_boundary's_plane_is": "no mirror or glide plane", "disturbed_atoms_per_nm2": 48.4, "net_bonds_missing_per_nm2": 16.1, "bonds_cut_in_separation_per_nm2": 48.4, "shortest_distances_A": {"bicrystal": {"B–B": 1.68, "B–Ti": 2.21, "Ti–Ti": 2.78}, "bulk": {"B–B": 1.75, "B–Ti": 2.38, "Ti–Ti": 3.02}}, "roomiest_hole's_radius_A": {"bicrystal": 1.84, "bulk": 1.63}}, "r²SCAN_sites": {"about": "The 10 most disturbed of the boundary's unlike sites, and then the bulk's.", "columns": ["element", "height_over_the_boundary_A", "in_each_repeat", "bonds", "shortest_bond_A", "mean_bond_A", "voronoi_volume_A3", "bader_charge_e"], "rows": [["B", -0.95, 1, 4, 2.27, 2.3, 6.8, -0.68], ["Ti", -0.34, 1, 12, 2.3, 2.5, 11.6, 1.36], ["B", 0.21, 1, 6, 2.21, 2.44, 8.6, -1.06], ["Ti", 1.36, 1, 9, 2.21, 2.3, 10.3, 1.37], ["B", 0.43, 1, 6, 2.44, 2.65, 8.1, -0.1], ["Ti", -1.7, 1, 12, 2.32, 2.4, 10.8, 1.5], ["B", -1.35, 1, 5, 2.33, 2.34, 7.0, -0.75], ["B", 1.53, 1, 6, 2.34, 2.44, 8.3, -0.79], ["B", 2.06, 1, 6, 2.32, 2.37, 7.6, -0.81], ["Ti", 2.51, 1, 12, 2.38, 2.45, 11.0, 1.51], ["Ti", "bulk", null, 12, 2.38, 2.38, 10.3, 1.54], ["B", "bulk", null, 6, 2.38, 2.38, 7.6, -0.77]]}, "r²SCAN_other_forms": [{"repeat_in_coincidence_cells": 1, "boundary_energy_J_m2": 3.502, "excess_volume_A3_per_A2": 0.23}, {"repeat_in_coincidence_cells": 2, "boundary_energy_J_m2": 3.514, "excess_volume_A3_per_A2": 0.21}], "r²SCAN_structure": {"about": "The relaxed bicrystal, in Cartesian Å. One boundary lies at z = 12.52, and the other at about 0.", "cell": [[3.025, 0.0, 0.0], [0.0, 6.151, 0.0], [0.0, 0.0, 25.048]], "atoms": ["B 0.76 2.18 0.21", "B 2.27 3.31 0.43", "Ti 2.27 1.05 1.36", "B 2.27 4.87 1.53", "B 0.76 5.59 2.06", "Ti 0.76 3.26 2.51", "B 0.76 0.91 3.08", "B 2.27 1.68 3.51", "Ti 2.27 5.47 3.90", "B 2.27 3.16 4.39", "B 0.76 3.90 4.84", "Ti 0.76 1.57 5.31", "B 0.76 5.39 5.76", "B 2.27 6.13 6.21", "Ti 2.27 3.80 6.68", "B 2.27 1.47 7.13", "B 0.76 2.21 7.59", "Ti 0.76 6.03 8.06", "B 0.76 3.70 8.52", "B 2.27 4.45 8.97", "Ti 2.27 2.10 9.40", "B 2.27 5.92 9.91", "B 0.76 0.50 10.35", "Ti 0.76 4.35 10.83", "B 0.76 2.01 11.17", "B 2.27 2.76 11.57", "Ti 2.27 0.54 12.19", "B 2.27 3.97 12.73", "B 0.76 2.84 12.96", "Ti 0.76 5.10 13.88", "B 0.76 1.28 14.05", "B 2.27 0.56 14.58", "Ti 2.27 2.89 15.04", "B 2.27 5.24 15.60", "B 0.76 4.47 16.03", "Ti 0.76 0.68 16.43", "B 0.76 2.99 16.92", "B 2.27 2.25 17.36", "Ti 2.27 4.58 17.84", "B 2.27 0.77 18.29", "B 0.76 0.02 18.74", "Ti 0.76 2.35 19.20", "B 0.76 4.69 19.65", "B 2.27 3.94 20.11", "Ti 2.27 0.12 20.58", "B 2.27 2.45 21.04", "B 0.76 1.70 21.49", "Ti 0.76 4.05 21.92", "B 0.76 0.23 22.44", "B 2.27 5.65 22.88", "Ti 2.27 1.81 23.35", "B 2.27 4.14 23.70", "B 0.76 3.39 24.09", "Ti 0.76 5.61 24.71"]}, "notes_on_the_results": {"doubts": ["In r²SCAN, PBEsol and RPBE the cleaved cell is spin-polarised."]}, "run_times": ["search for the boundary's low forms, on the learned potential NEP89 (in LAMMPS) and the learned potential PET-MAD, 4 runs: 369 to 1,149 s each on 16 vCPUs (AMD EPYC, Intel Xeon).", "r²SCAN relaxation of the bulk, in our DFT code (3 atoms): 21 s on 16 vCPUs (AMD EPYC).", "r²SCAN relaxation of one form of the boundary, with single points of it and of the perfect crystal, in our DFT code, 4 runs (54 to 108 atoms): 117 to 471 s each on 16 vCPUs (AMD EPYC 9755, Intel Xeon 6975P-C).", "r²SCAN single points of the bicrystal and the perfect crystal, in our DFT code, 2 runs (27 atoms): 317 to 1,458 s each on 16 vCPUs (AMD EPYC, Intel Xeon).", "search for the weakest cut, on the learned potential PET-MAD (54 atoms): 55 s on 16 vCPUs (Intel Xeon).", "r²SCAN relaxation and single point of the cleaved cell, in our DFT code, 2 runs (33 to 54 atoms): 326 to 878 s each on 16 vCPUs (Intel Xeon, Intel Xeon 6975P-C).", "PBEsol relaxation of the bulk, in our DFT code (3 atoms): 17 s on 16 vCPUs (AMD EPYC).", "PBEsol single points of the bicrystal and the perfect crystal, in our DFT code (27 atoms): 589 s on 16 vCPUs (Intel Xeon).", "PBEsol single point of the cleaved cell, in our DFT code (54 atoms): 392 s on 16 vCPUs (Intel Xeon).", "RPBE relaxation of the bulk, in our DFT code (3 atoms): 17 s on 16 vCPUs (AMD EPYC).", "RPBE single points of the bicrystal and the perfect crystal, in our DFT code (27 atoms): 173 s on 16 vCPUs (AMD EPYC).", "RPBE single point of the cleaved cell, in our DFT code (54 atoms): 155 s on 16 vCPUs (Intel Xeon 6975P-C).", "r²SCAN single points of the bicrystal and the perfect crystal, in our DFT code (108 atoms): 606 s on 32 vCPUs (Intel Xeon).", "search for the perfect crystal's weakest flat cut, on the learned potential PET-MAD (33 atoms): 19 s on 8 vCPUs (AMD EPYC)."]}